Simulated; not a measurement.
{"series": "Paramagnetic pairs with B on a site of C in 4H-SiC, at the charge -1", "what_changes": "its partner (a small v is a vacancy)", "about": "These values are gathered from the members' own records, and the series may have further members that aren't given here. A pair of members is compared in the methods that have both. The methods disagree on it if two put it in opposite orders, each by more than any stated margin, and it's otherwise too close to tell if one is within that margin. Signs are counted likewise. A percentage is null where the mean size is within the margin. Agreement between methods doesn't show that they're right.", "quantities": [{"quantity": "the principal hyperfine coupling of ¹³C, for the shell and along the axis where it's largest in HSE06, in MHz", "methods_and_checks": ["These are calculated by DFT in VASP, in HSE06, a dielectric-dependent PBE0, r²SCAN and PBEsol, all at HSE06's static structure, with no spin–orbit coupling. Even in the hybrids, a small isotropic part can be off by tens of per cent or more for that reason, as each record's tests on radicals show. Each cell has one k-point. For the same spin density a coupling goes as 1/S. Against measured couplings, HSE06's median error in size was 7% for nuclei other than transition-metal guests' own, which passed our check, and 39% for those, which missed it: d³ and d⁵ ions were too small, and the d⁷ and d⁸ ions of Co, Ni and Cu too large."], "members": [{"member": "Al_Si, S = 1/2", "note": "on the hexagonal site of Si and the quasi-cubic site of C", "HSE06": 27.9, "DD-PBE0": 26.8, "r²SCAN": 32.2, "PBEsol": 24.7}, {"member": "B_C, S = 1/2", "note": "on the quasi-cubic site of C and the quasi-cubic site of C. In PBEsol this coupling differs between the one k-point and a mesh by 12% of the larger.", "HSE06": 27.1, "DD-PBE0": 25.7, "r²SCAN": 30.6, "PBEsol": 23.1}, {"member": "B_Si, S = 1/2", "note": "on the hexagonal site of Si and the quasi-cubic site of C", "HSE06": 24.6, "DD-PBE0": 23.7, "r²SCAN": 31.2, "PBEsol": 21.5}, {"member": "Cl_C, S = 1/2", "note": "on the hexagonal site of C and the quasi-cubic site of C. In PBEsol this coupling differs between the one k-point and a mesh by 27% of the larger.", "HSE06": 40.0, "DD-PBE0": 40.1, "r²SCAN": 44.1, "PBEsol": 40.7}, {"member": "F_i, S = 1/2", "note": "on the quasi-cubic site of C; never the lowest charge", "HSE06": 18.6, "DD-PBE0": 18.1, "r²SCAN": 21.3, "PBEsol": 17.1}, {"member": "Ga_Si, S = 1/2", "note": "on the hexagonal site of Si and the quasi-cubic site of C", "HSE06": 26.6, "DD-PBE0": 25.5, "r²SCAN": 31.1, "PBEsol": 23.4}, {"member": "H_i, S = 1/2", "note": "on the quasi-cubic site of C; never the lowest charge. In PBEsol this coupling differs between the one k-point and a mesh by 28% of the larger.", "HSE06": 48.2, "DD-PBE0": 47.6, "r²SCAN": 48.0, "PBEsol": 45.6}, {"member": "Sc_Si, S = 1/2", "note": "on the hexagonal site of C and the quasi-cubic site of Si", "HSE06": 34.1, "DD-PBE0": 32.6, "r²SCAN": 36.6, "PBEsol": 29.3}, {"member": "V_Si, S = 1/2", "note": "on the quasi-cubic site of C and the quasi-cubic site of Si; its one k-point may be rough", "HSE06": -21.1, "DD-PBE0": -18.7, "r²SCAN": -19.4, "PBEsol": -15.5}], "agreement": {"margin": 1.0, "all methods": {"on_each_member's_sign": {"agree": 9, "disagree": 0}, "on_each_pair's_order": {"agree": 31, "disagree": 0, "too_close_to_tell": 5}}, "DD-PBE0 against HSE06": {"on_each_member's_sign": {"agree": 9, "disagree": 0}, "on_each_pair's_order": {"agree": 34, "disagree": 0, "too_close_to_tell": 2}, "mean_difference": -0.511, "mean_absolute_difference_as_percent_of_the_mean_size": 3.6, "mean_absolute_difference_in_changes_between_members_as_percent_of_their_mean_size": 6.0}, "r²SCAN against HSE06": {"on_each_member's_sign": {"agree": 9, "disagree": 0}, "on_each_pair's_order": {"agree": 31, "disagree": 0, "too_close_to_tell": 5}, "mean_difference": 3.3, "mean_absolute_difference_as_percent_of_the_mean_size": 11.2, "mean_absolute_difference_in_changes_between_members_as_percent_of_their_mean_size": 11.2}, "PBEsol against HSE06": {"on_each_member's_sign": {"agree": 9, "disagree": 0}, "on_each_pair's_order": {"agree": 34, "disagree": 0, "too_close_to_tell": 2}, "mean_difference": -1.79, "mean_absolute_difference_as_percent_of_the_mean_size": 10.7, "mean_absolute_difference_in_changes_between_members_as_percent_of_their_mean_size": 16.5}}}, {"quantity": "the principal hyperfine coupling of ²⁹Si, for the shell and along the axis where it's largest in HSE06, in MHz", "methods_and_checks": ["These are calculated by DFT in VASP, in HSE06, a dielectric-dependent PBE0, r²SCAN and PBEsol, all at HSE06's static structure, with no spin–orbit coupling. Even in the hybrids, a small isotropic part can be off by tens of per cent or more for that reason, as each record's tests on radicals show. Each cell has one k-point. For the same spin density a coupling goes as 1/S. Against measured couplings, HSE06's median error in size was 7% for nuclei other than transition-metal guests' own, which passed our check, and 39% for those, which missed it: d³ and d⁵ ions were too small, and the d⁷ and d⁸ ions of Co, Ni and Cu too large."], "members": [{"member": "Al_Si, S = 1/2", "note": "on the hexagonal site of Si and the quasi-cubic site of C", "HSE06": 24.2, "DD-PBE0": 21.9, "r²SCAN": 23.3, "PBEsol": 16.9}, {"member": "B_C, S = 1/2", "note": "on the quasi-cubic site of C and the quasi-cubic site of C", "HSE06": -81.0, "DD-PBE0": -76.9, "r²SCAN": -76.4, "PBEsol": -70.3}, {"member": "B_Si, S = 1/2", "note": "on the hexagonal site of Si and the quasi-cubic site of C. In PBEsol this coupling differs between the one k-point and a mesh by 22% of the larger.", "HSE06": -29.8, "DD-PBE0": -29.5, "r²SCAN": -32.0, "PBEsol": -28.9}, {"member": "Cl_C, S = 1/2", "note": "on the hexagonal site of C and the quasi-cubic site of C", "HSE06": -226.0, "DD-PBE0": -216.0, "r²SCAN": -242.0, "PBEsol": -199.0}, {"member": "F_i, S = 1/2", "note": "on the quasi-cubic site of C; never the lowest charge", "HSE06": -89.5, "DD-PBE0": -82.2, "r²SCAN": -85.1, "PBEsol": -69.7}, {"member": "Ga_Si, S = 1/2", "note": "on the hexagonal site of Si and the quasi-cubic site of C", "HSE06": 22.8, "DD-PBE0": 20.7, "r²SCAN": 21.5, "PBEsol": 15.8}, {"member": "H_i, S = 1/2", "note": "on the quasi-cubic site of C; never the lowest charge. In PBEsol this coupling differs between the one k-point and a mesh by 51% of the larger.", "HSE06": -137.0, "DD-PBE0": -134.0, "r²SCAN": -137.0, "PBEsol": -127.0}, {"member": "Sc_Si, S = 1/2", "note": "on the hexagonal site of C and the quasi-cubic site of Si", "HSE06": 34.0, "DD-PBE0": 31.2, "r²SCAN": 34.3, "PBEsol": 24.1}, {"member": "V_Si, S = 1/2", "note": "on the quasi-cubic site of C and the quasi-cubic site of Si; its one k-point may be rough. In PBEsol this coupling differs between the one k-point and a mesh by 15% of the larger.", "HSE06": -36.4, "DD-PBE0": -38.3, "r²SCAN": -42.8, "PBEsol": -40.1}], "agreement": {"margin": 1.0, "all methods": {"on_each_member's_sign": {"agree": 9, "disagree": 0}, "on_each_pair's_order": {"agree": 35, "disagree": 0, "too_close_to_tell": 1}}, "DD-PBE0 against HSE06": {"on_each_member's_sign": {"agree": 9, "disagree": 0}, "on_each_pair's_order": {"agree": 36, "disagree": 0}, "mean_difference": 1.73, "mean_absolute_difference_as_percent_of_the_mean_size": 5.0, "mean_absolute_difference_in_changes_between_members_as_percent_of_their_mean_size": 5.4}, "r²SCAN against HSE06": {"on_each_member's_sign": {"agree": 9, "disagree": 0}, "on_each_pair's_order": {"agree": 36, "disagree": 0}, "mean_difference": -1.94, "mean_absolute_difference_as_percent_of_the_mean_size": 5.3, "mean_absolute_difference_in_changes_between_members_as_percent_of_their_mean_size": 6.7}, "PBEsol against HSE06": {"on_each_member's_sign": {"agree": 9, "disagree": 0}, "on_each_pair's_order": {"agree": 35, "disagree": 0, "too_close_to_tell": 1}, "mean_difference": 4.5, "mean_absolute_difference_as_percent_of_the_mean_size": 14.1, "mean_absolute_difference_in_changes_between_members_as_percent_of_their_mean_size": 15.4}}}]}